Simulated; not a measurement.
{"material": "Pmc2₁ AlInN₂(100) [wurtzite (11-20)] on I4mm BaSrTi₂O₆(110) [perovskite (100)]", "family": "junctions of semiconductors and insulators", "design": {"substrate": "BaSrTi2O6", "film": "AlInN2", "fit": 1}, "method": "One abrupt interface between two stoichiometric slabs in vacuum, at 0 K, with the film strained to the substrate. Indices are on the axes of each space group's standard setting. Each crystal was relaxed beforehand in r²SCAN+rVV10 in VASP. The learned potential PET-MAD ranked its faces and endings, and with D3 chose the arrangement, and but for magnetic metals and some other magnets set the film's thinning and inner displacements and each slab's far face, which DFT holds as they are. r²SCAN+rVV10 in our DFT code (PAW, 480 eV, dipole correction) relaxed up to 6 Å on each side of the interface, and the same atoms of each slab alone, for up to three pairs of endings. The values are those of the pair with the highest work of separation less the cost of its two cuts, which is the potential's less what the bare slabs gain in DFT. Band edges are those of the unstrained bulk crystals in HSE06, plus any spin–orbit shift from r²SCAN in VASP, lined up by the atoms' potentials in each slab's middle, and followed to the interface along any field there.", "check_against_measurements": {"summary": "The valence offsets were compared with published measurements on 103 pairs, whatever face was measured, and the conduction offsets on 40, many of them derived from measured gaps. They were 0.91 and 0.93 eV off (root mean square). Half of the valence offsets were within 0.38 eV, but 19 missed by over 1 eV, and the worst by 3.9 eV. Sorted afterwards, those with a face that is said to be made neutral by a partly filled plane, or with a warning of a field, did no better than predicting no change, and those with a gap of over 6 eV were about 1.2 eV off. The work and the dipole are unchecked. About a fifth of the library was added after this comparison: most of its magnets, ordered alloys and semimetals, every crystal of over 24 atoms, and those with Pr, Nd or a noble gas.", "properties": {"valence offset": {"bar": "missed, with a mean error in a change of 0.92 eV, against a bar of 0.35 and 1.76 for predicting no change", "least_change_taken_as_resolved": "0.95 eV"}, "conduction offset": {"bar": "missed, with a mean error in a change of 0.70 eV, against a bar of 0.35 and 1.42 for predicting no change", "least_change_taken_as_resolved": "0.95 eV"}}}, "known_limit": "Our DFT code often warns that a k-mesh, which is shifted off Γ, lacks the crystal's symmetry. For 107 bulk crystals with that warning, the HSE06 gaps were within 0.1 eV of VASP's. Its effect on the slabs is untested.", "warnings": ["Under this face, AlInN₂'s ordered cell has planes with unlike shares of In and Al, where a random alloy's are alike. So its bare levels and the values belong to this ordering and ending, and needn't be the alloy's.", "BaSrTi₂O₆ is a small ordered cell, which stands for a crystal whose mixed atoms are usually disordered. Its gap and band edges may differ from a random one's by a few tenths of an eV.", "AlInN₂ is a small ordered cell, which stands for a crystal whose mixed atoms are usually disordered. Its gap and band edges may differ from a random one's by a few tenths of an eV.", "Nothing tests how far the two crystals would react in time, or whether this interface could be grown. Other faces, endings or oxygen contents can give very different values."], "substrate": {"formula": "BaSrTi2O6", "space_group": "I4mm", "lattice_lengths_A": [5.577, 5.577, 7.928], "face": "(110)", "cells_in_the_ending": 1, "outer_planes_before_relaxing": "Ti₂O₄, BaSrO₂ at 2.0 Å", "on_the_relaxed_bare_face": "each element's outermost atom lies at a depth of 0.0 Å for O, 0.1 Å for Ti, 1.8 Å for Sr and 1.9 Å for Ba", "hse06_gap_eV": 3.31, "r2scan_rvv10_gap_without_spin_orbit_coupling_eV": 2.23, "spin_orbit_coupling_included": true, "bare_ionisation_energy_eV": 7.32, "bare_electron_affinity_eV": 4.01}, "film": {"formula": "AlInN2", "space_group": "Pmc2_1", "lattice_lengths_A": [3.288, 5.762, 5.368], "face": "(100)", "cells_in_the_ending": 1, "outer_planes_before_relaxing": "In₂N₂, Al₂N₂ at 1.6 Å", "on_the_relaxed_bare_face": "each element's outermost atom lies at a depth of 0.0 Å for N, 0.0 Å for In and 1.6 Å for Al", "note": "The lattice lengths are the unstrained crystal's, and the bare levels the strained film's.", "hse06_gap_eV": 2.51, "r2scan_rvv10_gap_without_spin_orbit_coupling_eV": 1.75, "spin_orbit_coupling_included": true, "bare_ionisation_energy_eV": 5.82, "bare_electron_affinity_eV": 3.31}, "fit": "1 cell of AlInN₂(100) on 1 of BaSrTi₂O₆(110), with [010] along [1-11], in 31.3 Å² and 98 atoms; the film is strained by +4.2% and −3.0% in the plane and +0.1% along its normal", "values": {"valence_offset_eV": 0.89, "conduction_offset_eV": 0.1, "work_of_separation_J_per_m2": 2.82, "shortest_distance_across_A": 1.99, "interface_dipole_eV": -0.6, "alignment": "between types I and II, as the two conduction edges are nearly level"}, "standard_errors": {"work_of_separation_J_per_m2": 0.02, "valence_offset_eV": 0.06, "conduction_offset_eV": 0.06, "interface_dipole_eV": 0.53, "shortest_distance_across_A": 0.05}, "definitions": {"valence_offset_eV": "The film's valence edge less the substrate's.", "conduction_offset_eV": "The film's conduction edge less the substrate's.", "work_of_separation_J_per_m2": "The energy to part the interface into two relaxed slabs, with the film still strained.", "shortest_distance_across_A": "The shortest distance between an atom of the substrate and one of the film.", "interface_dipole_eV": "How far joining raises the film's levels against the substrate's, from where a common vacuum level puts them.", "standard_errors": "Rough allowances for tied endings, a field in a slab, charge in r²SCAN's bands or a semimetal's gap on the k-mesh. They aren't statistical, and leave out the method's own error."}, "search": ["the learned potential PET-MAD, with D3's dispersion, relaxed 64 placings of 4 pairs of endings, and has a work of separation of 2.70 J/m² for this one", "BaSrTi₂O₆ ends, before relaxing and in one cell of its face, in Ti₂O₄, BaSrO₂ at 2.0 Å", "AlInN₂ ends, before relaxing and in one cell of its face, in In₂N₂, Al₂N₂ at 1.6 Å", "BaSrTi₂O₆'s indices are on its ordered cell's axes, and its (110) is the (100) face of its parent perovskite", "AlInN₂'s indices are on its ordered cell's axes, and its (100) is the (11-20) face of its parent wurtzite"], "other_endings": ["in the same DFT with AlInN₂ ending in Al₂N₂, In₂N₂ at 1.6 Å, which ranks 0.05 J/m² behind: valence offset +1.02 eV, conduction offset +0.23 eV, dipole +0.47 eV and work of separation 2.78 J/m², with a bare ionisation energy of 6.76 eV for AlInN₂ and Al–O nearest across (its joined cell's furthest atom, of O, moved 0.81 Å)", "in the same DFT with BaSrTi₂O₆ ending in BaSrO₂, Ti₂O₄ at 2.0 Å and AlInN₂ ending in Al₂N₂, In₂N₂ at 1.6 Å, which ranks 0.92 J/m² behind: valence offset +1.87 eV, conduction offset +1.08 eV, dipole +4.46 eV and work of separation 1.92 J/m², with a bare ionisation energy of 4.17 eV for BaSrTi₂O₆, a bare ionisation energy of 6.76 eV for AlInN₂ and Al–O nearest across (its joined cell's furthest atom, of Sr, moved 0.30 Å)", "another pair of endings ties with the first, in this ranking or in the potential's alone, so its values could have come first"], "bonding": "shortest distance across 1.99 Å (N–Ti, the film's atom first); contacts within 1.17 times their covalent radii and 0.7 Å of both atoms' shortest: N–Ti 6.4 per nm² at 1.99–2.00 Å, In–O 6.4 per nm² at 2.21–2.22 Å", "structure": {"cell_A": [[5.592, 0.0, 0.0], [-0.029, 5.591, 0.0], [0.0, 0.0, 51.2]], "symbols": "Ba Sr O O O Ti Ti O O O Ba Sr O O O Ti Ti O O O Ba Sr O O O Ti Ti O O O Ba Sr O O O Ti Ti O O O Ba Sr O O O Ti Ti O O O Al Al N N In In N N Al Al N N In In N N Al Al N N In In N N Al Al N N In In N N Al Al N N In In N N Al Al N N In In N N", "substrate_atoms": 50, "positions_from_the_learned_potential_A": [[2.77, 2.82, 6.78], [0.0, 0.01, 7.06], [2.72, 0.03, 6.79], [5.54, 2.87, 6.79], [1.34, 4.23, 8.73], [2.79, 0.01, 8.68], [-0.01, 2.8, 8.68], [4.12, 4.24, 8.71], [1.35, 1.45, 8.71], [4.15, 1.43, 8.7], [5.57, 0.02, 10.74], [2.78, 2.81, 10.74], [5.51, 2.84, 10.71], [2.75, 0.06, 10.71], [4.13, 1.45, 12.66], [-0.01, 2.79, 12.67], [2.77, 5.59, 12.67], [1.33, 1.46, 12.67], [4.11, 4.25, 12.67], [1.32, 4.25, 12.68], [2.76, 2.82, 14.64], [5.58, 0.01, 14.64], [2.74, 0.05, 14.64], [5.53, 2.85, 14.64], [1.32, 4.25, 16.61], [2.77, 5.59, 16.61], [-0.01, 2.79, 16.61], [4.11, 4.25, 16.61], [1.33, 1.46, 16.61], [4.13, 1.45, 16.62], [5.57, 0.02, 18.59], [2.77, 2.8, 18.59], [5.52, 2.84, 18.59], [2.75, 0.06, 18.59], [4.15, 1.46, 20.51], [5.52, 2.75, 20.56], [2.75, 5.54, 20.56], [1.32, 1.47, 20.58], [4.09, 4.24, 20.52], [1.33, 4.28, 20.59], [2.71, 2.78, 22.47], [5.55, 5.52, 22.46], [2.87, 0.08, 22.53], [5.43, 2.91, 22.54], [1.58, 4.1, 24.41], [2.77, 5.51, 24.56], [5.48, 2.69, 24.56], [4.42, 4.63, 24.66], [1.01, 1.25, 24.37], [3.82, 1.83, 24.72], [4.84, 2.3, 44.13], [3.44, 5.09, 44.13], [4.91, 0.53, 44.42], [3.4, 3.33, 44.42], [0.37, 5.18, 42.85], [2.31, 2.38, 42.85], [0.29, 2.97, 42.73], [2.43, 0.17, 42.73], [5.04, 2.36, 41.09], [3.24, 5.17, 41.09], [4.95, 0.44, 41.13], [3.36, 3.24, 41.13], [0.35, 5.13, 39.48], [2.34, 2.36, 39.48], [0.28, 2.91, 39.48], [2.44, 0.15, 39.48], [5.05, 2.36, 37.83], [3.23, 5.17, 37.83], [4.93, 0.43, 37.83], [3.37, 3.25, 37.83], [0.35, 5.13, 36.18], [2.34, 2.36, 36.18], [0.28, 2.91, 36.18], [2.44, 0.15, 36.18], [5.05, 2.36, 34.54], [3.23, 5.17, 34.54], [4.93, 0.43, 34.54], [3.37, 3.25, 34.54], [0.35, 5.13, 32.89], [2.34, 2.36, 32.89], [0.28, 2.91, 32.89], [2.44, 0.15, 32.89], [5.05, 2.36, 31.24], [3.23, 5.17, 31.24], [4.93, 0.43, 31.24], [3.37, 3.25, 31.25], [0.34, 5.15, 29.58], [2.33, 2.36, 29.6], [0.27, 2.94, 29.63], [2.42, 0.15, 29.63], [5.05, 2.39, 28.0], [3.21, 5.19, 28.0], [4.91, 0.47, 27.92], [3.38, 3.28, 27.94], [0.28, 5.2, 26.24], [2.37, 2.4, 26.29], [0.32, 3.0, 26.47], [2.36, 0.22, 26.48]], "relaxed_positions_A": [[2.77, 2.82, 6.78], [0.0, 0.01, 7.06], [2.72, 0.03, 6.79], [5.54, 2.87, 6.79], [1.34, 4.23, 8.73], [2.79, 0.01, 8.68], [-0.01, 2.8, 8.68], [4.12, 4.24, 8.71], [1.35, 1.45, 8.71], [4.15, 1.43, 8.7], [5.57, 0.02, 10.74], [2.78, 2.81, 10.74], [5.51, 2.84, 10.71], [2.75, 0.06, 10.71], [4.13, 1.45, 12.66], [-0.01, 2.79, 12.67], [2.77, 5.59, 12.67], [1.33, 1.46, 12.67], [4.11, 4.25, 12.67], [1.32, 4.25, 12.68], [2.76, 2.82, 14.64], [5.58, 0.01, 14.64], [2.74, 0.05, 14.64], [5.53, 2.85, 14.64], [1.32, 4.25, 16.61], [2.77, 5.59, 16.61], [-0.01, 2.79, 16.61], [4.11, 4.25, 16.61], [1.33, 1.46, 16.61], [4.13, 1.45, 16.62], [5.57, 0.02, 18.59], [2.77, 2.8, 18.59], [5.52, 2.84, 18.59], [2.75, 0.06, 18.59], [4.15, 1.45, 20.52], [5.53, 2.75, 20.56], [2.75, 5.55, 20.56], [1.32, 1.47, 20.58], [4.09, 4.24, 20.52], [1.32, 4.27, 20.58], [2.72, 2.78, 22.47], [5.54, 5.53, 22.45], [2.86, 0.08, 22.54], [5.44, 2.91, 22.54], [1.61, 4.07, 24.42], [2.77, 5.5, 24.56], [5.49, 2.69, 24.56], [4.42, 4.63, 24.64], [1.0, 1.23, 24.37], [3.83, 1.83, 24.71], [4.84, 2.3, 44.14], [3.43, 5.1, 44.14], [4.9, 0.54, 44.44], [3.4, 3.33, 44.43], [0.37, 5.18, 42.86], [2.31, 2.38, 42.86], [0.28, 2.97, 42.74], [2.42, 0.17, 42.74], [5.04, 2.37, 41.1], [3.24, 5.17, 41.1], [4.94, 0.44, 41.14], [3.36, 3.24, 41.15], [0.34, 5.14, 39.49], [2.34, 2.36, 39.49], [0.27, 2.92, 39.49], [2.43, 0.15, 39.49], [5.04, 2.36, 37.84], [3.22, 5.18, 37.84], [4.93, 0.44, 37.84], [3.37, 3.26, 37.84], [0.34, 5.14, 36.2], [2.34, 2.36, 36.2], [0.27, 2.92, 36.2], [2.43, 0.15, 36.19], [5.04, 2.36, 34.55], [3.22, 5.18, 34.55], [4.93, 0.44, 34.55], [3.37, 3.26, 34.55], [0.34, 5.14, 32.9], [2.34, 2.36, 32.9], [0.27, 2.92, 32.9], [2.43, 0.15, 32.9], [5.04, 2.36, 31.26], [3.22, 5.18, 31.26], [4.93, 0.44, 31.26], [3.37, 3.26, 31.26], [0.33, 5.15, 29.58], [2.34, 2.36, 29.6], [0.27, 2.94, 29.64], [2.42, 0.15, 29.64], [5.05, 2.39, 28.0], [3.21, 5.2, 28.0], [4.9, 0.48, 27.93], [3.39, 3.29, 27.94], [0.27, 5.21, 26.24], [2.39, 2.42, 26.28], [0.33, 3.01, 26.48], [2.36, 0.23, 26.48]], "largest_force_eV_per_A": 0.051}, "run_times": ["structure search with the learned potential PET-MAD and D3 (98 atoms): 502 s on 16 vCPUs (AMD EPYC).", "r²SCAN+rVV10 potentials and edges of a bulk crystal in our DFT code, 2 runs (8 to 10 atoms): 5 to 10 s each on 16 vCPUs (AMD EPYC).", "HSE06 band edges of a bulk crystal in our DFT code, 2 runs (8 to 10 atoms): 9 to 11 s each on 16 vCPUs (AMD EPYC).", "r²SCAN+rVV10 relaxation of a slab in our DFT code, 7 runs (48 to 98 atoms): 41 to 333 s each on 16 vCPUs (AMD EPYC, Intel Xeon).", "r²SCAN+rVV10 single point of a slab in our DFT code, 7 runs (48 to 98 atoms): 17 to 114 s each on 16 vCPUs (Intel Xeon)."]}